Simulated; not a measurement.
{"material": "Pnma Mg₂SiO₄(101) on F-43m ZnSe(100)", "family": "junctions of semiconductors and insulators", "design": {"substrate": "ZnSe", "film": "Mg2SiO4", "fit": 1}, "method": "One abrupt interface between two stoichiometric slabs in vacuum, at 0 K, with the film strained to the substrate. Indices are on the axes of each space group's standard setting. Each crystal was relaxed beforehand in r²SCAN+rVV10 in VASP. The learned potential PET-MAD ranked its faces and endings, and with D3 chose the arrangement, and but for magnetic metals and some other magnets set the film's thinning and inner displacements and each slab's far face, which DFT holds as they are. r²SCAN+rVV10 in our DFT code (PAW, 480 eV, dipole correction) relaxed up to 6 Å on each side of the interface, and the same atoms of each slab alone, for up to three pairs of endings. The values are those of the pair with the highest work of separation less the cost of its two cuts, which is the potential's less what the bare slabs gain in DFT. Band edges are those of the unstrained bulk crystals in HSE06, plus any spin–orbit shift from r²SCAN in VASP, lined up by the atoms' potentials in each slab's middle, and followed to the interface along any field there.", "check_against_measurements": {"summary": "The valence offsets were compared with published measurements on 103 pairs, whatever face was measured, and the conduction offsets on 40, many of them derived from measured gaps. They were 0.91 and 0.93 eV off (root mean square). Half of the valence offsets were within 0.38 eV, but 19 missed by over 1 eV, and the worst by 3.9 eV. Sorted afterwards, those with a face that is said to be made neutral by a partly filled plane, or with a warning of a field, did no better than predicting no change, and those with a gap of over 6 eV were about 1.2 eV off. The work and the dipole are unchecked. About a fifth of the library was added after this comparison: most of its magnets, ordered alloys and semimetals, every crystal of over 24 atoms, and those with Pr, Nd or a noble gas.", "properties": {"valence offset": {"bar": "missed, with a mean error in a change of 0.92 eV, against a bar of 0.35 and 1.76 for predicting no change", "least_change_taken_as_resolved": "0.95 eV"}, "conduction offset": {"bar": "missed, with a mean error in a change of 0.70 eV, against a bar of 0.35 and 1.42 for predicting no change", "least_change_taken_as_resolved": "0.95 eV"}}}, "known_limit": "Our DFT code often warns that a k-mesh, which is shifted off Γ, lacks the crystal's symmetry. For 107 bulk crystals with that warning, the HSE06 gaps were within 0.1 eV of VASP's. Its effect on the slabs is untested.", "warnings": ["Only those faces of Mg₂SiO₄ that have small cells were tried, so it may have one of lower energy.", "Nothing tests how far the two crystals would react in time, or whether this interface could be grown. Other faces, endings or oxygen contents can give very different values."], "caution": "Some of these results are doubtful; see the notes after them.", "substrate": {"formula": "ZnSe", "space_group": "F-43m", "lattice_lengths_A": [5.645, 5.645, 5.645], "face": "(100)", "cells_in_the_ending": 2, "outer_planes_before_relaxing": "Zn, Se₂ at 1.4 Å, Zn₂ at 2.8 Å", "on_the_relaxed_bare_face": "each element's outermost atom lies at a depth of 0.0 Å for Zn and 0.1 Å for Se", "hse06_gap_eV": 2.34, "r2scan_rvv10_gap_without_spin_orbit_coupling_eV": 1.87, "spin_orbit_coupling_included": true, "bare_ionisation_energy_eV": 5.85, "bare_electron_affinity_eV": 3.51}, "film": {"formula": "Mg2SiO4", "space_group": "Pnma", "lattice_lengths_A": [10.116, 5.941, 4.739], "face": "(101)", "cells_in_the_ending": 1, "outer_planes_before_relaxing": "Mg₂, O₃ at 0.5 Å, Mg₂O at 1.1 Å, SiO₂ at 1.4 Å (the cut goes through a plane of Mg₄, and leaves it partly filled, with Mg₂)", "on_the_relaxed_bare_face": "each element's outermost atom lies at a depth of 0.0 Å for O, 0.0 Å for Mg and 0.8 Å for Si", "note": "The lattice lengths are the unstrained crystal's, and the bare levels the strained film's.", "hse06_gap_eV": 6.78, "r2scan_rvv10_gap_without_spin_orbit_coupling_eV": 5.67, "spin_orbit_coupling_included": false, "bare_ionisation_energy_eV": 6.45, "bare_electron_affinity_eV": -0.33}, "fit": "1 cell of Mg₂SiO₄(101) on 4 of ZnSe(100), with [010] along [001], in 63.7 Å² and 196 atoms; the film is strained by +1.1% and −5.0% in the plane and +1.1% along its normal", "values": {"valence_offset_eV": -2.03, "conduction_offset_eV": 2.41, "work_of_separation_J_per_m2": 1.28, "shortest_distance_across_A": 1.88, "interface_dipole_eV": -1.43, "alignment": "straddling (type I), with the lower conduction edge in ZnSe and the higher valence edge in ZnSe"}, "standard_errors": {}, "definitions": {"valence_offset_eV": "The film's valence edge less the substrate's.", "conduction_offset_eV": "The film's conduction edge less the substrate's.", "work_of_separation_J_per_m2": "The energy to part the interface into two relaxed slabs, with the film still strained.", "shortest_distance_across_A": "The shortest distance between an atom of the substrate and one of the film.", "interface_dipole_eV": "How far joining raises the film's levels against the substrate's, from where a common vacuum level puts them."}, "search": ["the learned potential PET-MAD, with D3's dispersion, relaxed 32 placings of 2 pairs of endings, and has a work of separation of 1.29 J/m² for this one", "ZnSe(100) is made neutral by a partly filled outer plane, and ends, before relaxing and in 2 cells of its face, in Zn, Se₂ at 1.4 Å, Zn₂ at 2.8 Å", "Mg₂SiO₄ ends, before relaxing and in one cell of its face, in Mg₂, O₃ at 0.5 Å, Mg₂O at 1.1 Å, SiO₂ at 1.4 Å (the cut goes through a plane of Mg₄, and leaves it partly filled, with Mg₂)"], "other_endings": ["in the same DFT with ZnSe ending in Se, Zn₂ at 1.4 Å, Se₂ at 2.8 Å, which ranks 0.93 J/m² behind: valence offset −0.45 eV, conduction offset +3.99 eV, dipole −1.23 eV and work of separation 0.64 J/m², with a bare ionisation energy of 7.24 eV for ZnSe and O–Zn nearest across (its joined cell's furthest atom, of Zn, moved 1.35 Å; less sure, for a rearranged joined cell and a rearranged bare slab)"], "bonding": "shortest distance across 1.88 Å (O–Zn, the film's atom first); contacts within 1.17 times their covalent radii and 0.7 Å of both atoms' shortest: O–Zn 4.7 per nm² at 1.88–2.10 Å, Mg–Se 4.7 per nm² at 2.55–3.03 Å", "structure": {"cell_A": [[3.991, 3.991, 0.0], [-7.983, 7.983, 0.0], [0.0, 0.0, 53.76]], "symbols": "Zn Se Se Zn Zn Se Se Zn Zn Se Se Zn Zn Se Se Zn Zn Se Se Zn Zn Se Se Zn Zn Se Se Zn Zn Se Se Zn Zn Se Se Zn Zn Se Se Zn Zn Se Se Zn Zn Se Se Zn Zn Se Se Zn Zn Se Se Zn Mg Mg O O O O Mg Mg O O Si O O Si Si O O Si O O Mg Mg O O O O Mg Mg Mg Mg O O O O Mg Mg O O Si O O Si Si O O Si O O Mg Mg O O O O Mg Mg Mg Mg O O O O Mg Mg O O Si O O Si Si O O Si O O Mg Mg O O O O Mg Mg Mg Mg O O O O Mg Mg O O Si O O Si Si O O Si O O Mg Mg O O O O Mg Mg Mg Mg O O O O Mg Mg O O Si O O Si Si O O Si O O Mg Mg O O O O Mg Mg", "substrate_atoms": 56, "positions_from_the_learned_potential_A": [[1.99, 2.0, 6.68], [-0.25, 2.0, 6.81], [0.24, 5.99, 6.8], [-0.0, 7.98, 8.27], [-0.0, 3.99, 8.27], [1.99, 3.98, 9.7], [-2.0, 4.0, 9.7], [2.0, 2.0, 11.11], [2.0, 5.99, 11.11], [-0.0, 2.0, 12.52], [-0.0, 5.99, 12.52], [-3.99, 3.99, 13.93], [0.0, 3.99, 13.93], [2.0, 3.99, 15.35], [-2.0, 3.99, 15.35], [-2.0, 5.99, 16.76], [-2.0, 2.0, 16.76], [0.0, 2.0, 18.17], [0.0, 5.99, 18.17], [-3.99, 4.0, 19.59], [-0.02, 3.99, 19.57], [1.96, 4.08, 20.98], [-1.99, 3.98, 21.04], [-1.9, 5.94, 22.48], [1.95, 6.02, 22.5], [0.14, 1.89, 23.61], [-0.0, 6.06, 24.16], [0.28, 3.8, 25.02], [-2.0, 5.99, 6.68], [-4.24, 5.99, 6.81], [-3.75, 9.98, 6.8], [3.99, 3.99, 8.27], [-4.0, 7.98, 8.27], [-2.0, 7.97, 9.7], [-5.99, 7.99, 9.7], [-2.0, 5.99, 11.11], [-2.0, 9.98, 11.11], [-3.99, 5.99, 12.52], [-3.99, 9.98, 12.52], [0.0, 0.0, 13.93], [-3.99, 7.98, 13.93], [-2.0, 7.98, 15.35], [-5.99, 7.98, 15.35], [2.0, 2.0, 16.76], [-5.99, 5.99, 16.76], [-3.99, 5.99, 18.17], [-3.99, 9.98, 18.17], [3.97, 4.01, 19.56], [-3.94, 7.97, 19.55], [-1.99, 7.93, 21.03], [-5.96, 7.97, 20.9], [-5.84, 9.99, 22.21], [-2.06, 10.0, 22.33], [-4.02, 5.82, 23.69], [-4.03, 10.23, 23.77], [-4.18, 8.01, 24.48], [-5.31, 9.95, 47.02], [-1.8, 4.5, 47.08], [-2.27, 2.46, 46.94], [0.13, 4.14, 47.05], [-3.48, 9.7, 46.89], [-5.77, 8.06, 46.5], [-0.51, 2.46, 46.01], [-4.56, 6.55, 46.03], [-3.27, 5.03, 45.96], [-0.89, 6.29, 46.15], [0.55, 5.54, 46.22], [-0.33, 0.47, 45.61], [1.45, 2.26, 45.54], [-3.22, 9.27, 45.38], [-6.73, 8.6, 45.3], [-1.69, 9.5, 44.89], [-3.44, 7.7, 44.98], [-2.67, 4.6, 44.53], [-1.43, 3.5, 44.59], [0.99, 5.09, 44.66], [2.45, 3.54, 44.31], [-1.46, 7.38, 44.48], [-4.09, 10.02, 44.18], [-6.27, 8.19, 43.79], [-3.74, 3.83, 43.57], [-2.0, 5.7, 43.54], [-4.33, 8.29, 43.14], [-0.35, 4.41, 43.17], [-2.34, 2.34, 43.16], [-2.37, 10.29, 43.09], [3.0, 4.78, 42.65], [1.21, 2.99, 42.66], [-2.44, 8.4, 42.48], [-4.61, 6.57, 42.11], [0.84, 1.16, 41.96], [-3.17, 5.15, 41.93], [-1.64, 3.62, 41.71], [0.69, 5.28, 41.67], [1.86, 4.12, 41.67], [-6.93, 7.12, 41.23], [-5.13, 8.91, 41.24], [-1.93, 7.91, 41.05], [-5.36, 7.34, 40.86], [-0.35, 8.13, 40.68], [-2.16, 6.34, 40.68], [-1.17, 3.15, 40.24], [0.0, 1.99, 40.25], [2.33, 3.65, 40.2], [-4.12, 10.1, 39.98], [-0.13, 6.1, 39.97], [-2.68, 8.66, 39.78], [-4.87, 6.86, 39.4], [-2.29, 2.49, 39.26], [-0.49, 4.27, 39.26], [-2.93, 6.91, 38.79], [1.06, 2.92, 38.79], [3.06, 4.91, 38.79], [-0.93, 8.9, 38.79], [-3.56, 11.33, 38.31], [-5.36, 9.54, 38.31], [-0.98, 6.95, 38.18], [-3.17, 5.16, 37.79], [-5.72, 7.71, 37.6], [-1.73, 3.72, 37.59], [-0.2, 2.18, 37.37], [2.13, 3.84, 37.33], [-4.69, 10.66, 37.33], [-5.5, 5.68, 36.89], [-3.69, 7.47, 36.9], [-0.49, 6.48, 36.71], [-3.92, 5.9, 36.52], [1.08, 6.7, 36.34], [-0.72, 4.9, 36.34], [0.27, 1.72, 35.9], [-6.54, 8.54, 35.91], [-4.21, 10.2, 35.86], [-2.69, 8.66, 35.64], [1.31, 4.67, 35.63], [-1.24, 7.22, 35.44], [-3.43, 5.43, 35.06], [-0.86, 1.05, 34.92], [0.95, 2.83, 34.92], [-1.49, 5.47, 34.45], [-5.48, 9.46, 34.45], [-3.48, 11.46, 34.45], [0.51, 7.47, 34.45], [-2.12, 9.89, 33.97], [-3.92, 8.11, 33.98], [0.46, 5.52, 33.84], [-1.74, 3.72, 33.45], [-4.29, 6.28, 33.26], [-0.29, 2.28, 33.25], [-6.75, 8.73, 33.03], [-4.42, 10.39, 32.99], [-3.25, 9.23, 32.99], [-4.06, 4.25, 32.55], [-2.26, 6.04, 32.56], [0.94, 5.04, 32.38], [-2.48, 4.47, 32.18], [2.52, 5.26, 32.0], [0.72, 3.47, 32.0], [-6.28, 8.26, 31.56], [-5.1, 7.1, 31.57], [-2.78, 8.75, 31.54], [-1.26, 7.23, 31.3], [2.75, 3.23, 31.28], [0.2, 5.79, 31.12], [-1.98, 3.98, 30.74], [-7.41, 7.61, 30.57], [-5.62, 9.4, 30.59], [-0.05, 4.05, 30.12], [-4.06, 8.03, 30.1], [-6.02, 6.03, 30.11], [1.94, 6.04, 30.11], [-0.7, 8.46, 29.69], [-2.48, 6.68, 29.66], [1.84, 4.16, 29.37], [-0.32, 2.32, 29.09], [-2.92, 4.91, 28.91], [-6.84, 8.84, 28.87], [-5.35, 7.33, 28.69], [-2.98, 8.96, 28.71], [-1.81, 7.79, 28.67], [-2.67, 2.89, 28.27], [-0.86, 4.68, 28.28], [2.27, 3.62, 27.89], [-1.1, 3.13, 27.88], [3.87, 3.92, 27.51], [-5.81, 10.03, 27.69], [-4.85, 6.86, 27.2], [-3.73, 5.68, 27.26], [-1.27, 7.31, 27.23], [0.11, 5.9, 27.13], [-3.8, 9.82, 27.14], [1.55, 4.45, 26.61], [-0.75, 2.77, 26.37], [-6.03, 6.15, 26.33], [-4.28, 8.12, 26.36], [-0.78, 8.65, 25.91], [-0.54, 0.9, 25.84]], "relaxed_positions_A": [[1.99, 2.0, 6.68], [-0.25, 2.0, 6.81], [0.24, 5.99, 6.8], [-0.0, 7.98, 8.27], [-0.0, 3.99, 8.27], [1.99, 3.98, 9.7], [-2.0, 4.0, 9.7], [2.0, 2.0, 11.11], [2.0, 5.99, 11.11], [0.0, 2.0, 12.52], [0.0, 5.99, 12.52], [-3.99, 3.99, 13.93], [0.0, 3.99, 13.93], [2.0, 3.99, 15.35], [-2.0, 3.99, 15.35], [-2.0, 5.99, 16.76], [-2.0, 2.0, 16.76], [0.0, 2.0, 18.17], [0.0, 5.99, 18.17], [-3.98, 4.0, 19.6], [-0.02, 3.99, 19.57], [1.96, 4.08, 20.98], [-1.98, 3.98, 21.03], [-1.88, 5.94, 22.48], [1.95, 6.02, 22.52], [0.15, 1.9, 23.62], [-0.0, 6.06, 24.15], [0.29, 3.81, 25.06], [-2.0, 5.99, 6.68], [-4.24, 5.99, 6.81], [-3.75, 9.98, 6.8], [3.99, 3.99, 8.27], [-4.0, 7.98, 8.27], [-2.0, 7.97, 9.7], [-5.99, 7.99, 9.7], [-2.0, 5.99, 11.11], [-2.0, 9.98, 11.11], [-3.99, 5.99, 12.52], [-3.99, 9.98, 12.52], [0.0, 0.0, 13.93], [-3.99, 7.98, 13.93], [-2.0, 7.98, 15.35], [-5.99, 7.98, 15.35], [2.0, 2.0, 16.76], [-5.99, 5.99, 16.76], [-3.99, 5.99, 18.17], [-3.99, 9.98, 18.17], [3.96, 4.01, 19.57], [-3.94, 7.97, 19.55], [-1.98, 7.93, 21.02], [-5.96, 7.96, 20.89], [-5.84, 9.99, 22.2], [-2.05, 9.99, 22.33], [-4.01, 5.83, 23.68], [-4.02, 10.23, 23.77], [-4.2, 8.01, 24.49], [-5.32, 9.95, 47.04], [-1.8, 4.5, 47.1], [-2.28, 2.45, 46.96], [0.12, 4.14, 47.07], [-3.49, 9.7, 46.91], [-5.78, 8.05, 46.52], [-0.52, 2.46, 46.03], [-4.57, 6.55, 46.05], [-3.28, 5.03, 45.99], [-0.9, 6.29, 46.17], [0.54, 5.54, 46.25], [-0.34, 0.47, 45.63], [1.44, 2.26, 45.57], [-3.23, 9.27, 45.41], [-6.74, 8.6, 45.32], [-1.7, 9.5, 44.91], [-3.44, 7.7, 45.01], [-2.68, 4.59, 44.55], [-1.43, 3.5, 44.61], [0.99, 5.09, 44.68], [2.44, 3.54, 44.34], [-1.47, 7.38, 44.51], [-4.09, 10.02, 44.2], [-6.27, 8.19, 43.82], [-3.75, 3.83, 43.59], [-2.0, 5.7, 43.57], [-4.34, 8.29, 43.16], [-0.36, 4.41, 43.19], [-2.34, 2.34, 43.18], [-2.38, 10.29, 43.11], [2.99, 4.77, 42.67], [1.2, 2.99, 42.69], [-2.45, 8.4, 42.5], [-4.62, 6.57, 42.13], [0.83, 1.15, 41.98], [-3.17, 5.15, 41.95], [-1.65, 3.62, 41.73], [0.68, 5.28, 41.69], [1.85, 4.12, 41.7], [-6.94, 7.12, 41.26], [-5.14, 8.91, 41.26], [-1.94, 7.91, 41.08], [-5.36, 7.34, 40.88], [-0.36, 8.13, 40.7], [-2.16, 6.34, 40.7], [-1.17, 3.15, 40.26], [-0.0, 1.99, 40.27], [2.33, 3.65, 40.23], [-4.13, 10.1, 40.0], [-0.14, 6.1, 40.0], [-2.68, 8.65, 39.8], [-4.88, 6.86, 39.42], [-2.3, 2.49, 39.28], [-0.5, 4.27, 39.28], [-2.93, 6.91, 38.81], [1.06, 2.92, 38.81], [3.06, 4.91, 38.81], [-0.94, 8.9, 38.81], [-3.56, 11.33, 38.34], [-5.37, 9.54, 38.34], [-0.99, 6.95, 38.2], [-3.18, 5.16, 37.82], [-5.73, 7.71, 37.62], [-1.73, 3.72, 37.61], [-0.21, 2.18, 37.39], [2.12, 3.84, 37.35], [-4.69, 10.66, 37.36], [-5.5, 5.68, 36.92], [-3.7, 7.47, 36.92], [-0.5, 6.47, 36.74], [-3.93, 5.9, 36.54], [1.08, 6.7, 36.36], [-0.73, 4.9, 36.36], [0.26, 1.71, 35.92], [-6.55, 8.53, 35.93], [-4.22, 10.2, 35.89], [-2.69, 8.66, 35.66], [1.3, 4.67, 35.66], [-1.25, 7.22, 35.46], [-3.44, 5.42, 35.08], [-0.86, 1.05, 34.94], [0.94, 2.83, 34.94], [-1.49, 5.47, 34.47], [-5.49, 9.46, 34.47], [-3.49, 11.46, 34.47], [0.5, 7.47, 34.47], [-2.13, 9.89, 34.0], [-3.93, 8.11, 34.0], [0.45, 5.52, 33.86], [-1.74, 3.72, 33.48], [-4.29, 6.27, 33.28], [-0.3, 2.28, 33.27], [-6.75, 8.73, 33.05], [-4.43, 10.39, 33.01], [-3.25, 9.23, 33.02], [-4.07, 4.25, 32.58], [-2.26, 6.04, 32.58], [0.94, 5.04, 32.4], [-2.49, 4.46, 32.2], [2.51, 5.26, 32.02], [0.71, 3.47, 32.02], [-6.28, 8.26, 31.58], [-5.11, 7.1, 31.59], [-2.78, 8.76, 31.55], [-1.27, 7.23, 31.33], [2.74, 3.23, 31.31], [0.19, 5.79, 31.13], [-1.99, 3.98, 30.75], [-7.41, 7.6, 30.59], [-5.63, 9.4, 30.61], [-0.06, 4.05, 30.15], [-4.06, 8.03, 30.13], [-6.03, 6.03, 30.13], [1.93, 6.04, 30.14], [-0.71, 8.46, 29.7], [-2.5, 6.68, 29.68], [1.83, 4.16, 29.37], [-0.32, 2.32, 29.1], [-2.92, 4.91, 28.93], [-6.85, 8.84, 28.89], [-5.35, 7.33, 28.7], [-2.99, 8.96, 28.72], [-1.82, 7.79, 28.68], [-2.67, 2.89, 28.28], [-0.87, 4.68, 28.3], [2.26, 3.62, 27.9], [-1.11, 3.13, 27.91], [3.86, 3.91, 27.53], [-5.83, 10.03, 27.68], [-4.85, 6.85, 27.21], [-3.74, 5.67, 27.26], [-1.28, 7.3, 27.24], [0.11, 5.9, 27.17], [-3.81, 9.83, 27.16], [1.54, 4.46, 26.62], [-0.75, 2.78, 26.39], [-6.04, 6.15, 26.33], [-4.29, 8.12, 26.36], [-0.81, 8.64, 25.92], [-0.54, 0.91, 25.86]], "largest_force_eV_per_A": 0.076}, "notes_on_the_results": {"warnings": ["ZnSe's bare levels, and so the dipole, are those of its partly filled plane, and may be far from a real surface's. So may the line-up, where the crystals hardly bond.", "Mg₂SiO₄'s bare levels, and so the dipole, are those of its partly filled plane, and may be far from a real surface's. So may the line-up, where the crystals hardly bond.", "Alone, the slab of ZnSe has rearranged, moving an atom of Zn by 1.2 Å, much as in the joined cell. Its bare levels are that slab's, and the work is measured against it.", "Alone, the slab of Mg₂SiO₄ has rearranged, moving an atom of Mg by 1.3 Å. Its bare levels are that slab's, and the work is measured against it."]}, "run_times": ["structure search with the learned potential PET-MAD and D3 (196 atoms): 528 s on 16 vCPUs (Intel Xeon).", "r²SCAN+rVV10 potentials and edges of a bulk crystal in our DFT code, 2 runs (2 to 28 atoms): 5 to 7 s each on 16 vCPUs (Intel Xeon).", "HSE06 band edges of a bulk crystal in our DFT code, 2 runs (2 to 28 atoms): 6 to 14 s each on 16 vCPUs (AMD EPYC, Intel Xeon).", "r²SCAN+rVV10 relaxation of a slab in our DFT code, 5 runs (56 to 196 atoms): 54 to 1,383 s each on 16 vCPUs (AMD EPYC).", "r²SCAN+rVV10 single point of a slab in our DFT code, 5 runs (56 to 196 atoms): 46 to 917 s each on 16 vCPUs (AMD EPYC, Intel Xeon)."]}